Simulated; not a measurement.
{"formula": "Hf4InGe7", "space_group": "I-4m2", "property": "Bader charges", "method": {"name": "r²SCAN, with Bader's analysis of the density", "program": "our DFT code", "known_error": "In our tests on over 100 crystals, our DFT code's and VASP's mean charges of an element differed by 0.01 e in the median, and by about 0.3 e at most, in perchlorates, where our DFT code's match a calculation with all the electrons."}, "notes": ["Sites are numbered by element in the order of the structure's list, and are given only where an element's atoms differ by 0.05 e or more.", "A Bader charge is not an oxidation state: in a salt it's usually smaller, and in an alloy it also counts how the atoms share the space.", "Our own script averages the atoms' charges, and gives any maximum of the density on a bond between two like atoms of a non-metal or metalloid to those atoms.", "Electrons between the atoms, as in an electride, count as an atom's unless the density has a maximum there.", "The values leave out spin–orbit coupling."], "structure": {"cell": {"a": 3.814, "c": 30.062}, "sites": [["Hf", "4e", 0, 0, 0.1788], ["Hf", "4f", 0, 0.5, 0.077], ["In", "2a", 0, 0, 0], ["Ge", "2b", 0, 0, 0.5], ["Ge", "2c", 0, 0.5, 0.25], ["Ge", "2d", 0, 0.5, 0.75], ["Ge", "4e", 0, 0, 0.3443], ["Ge", "4f", 0, 0.5, 0.5947]], "relaxed_in": "r²SCAN", "starting_structure": "a guess, made by putting other elements into a structure that a learned potential had relaxed, and scaling its cell"}, "values": {"mean_charges_e": {"Hf": 1.47, "In": -0.05, "Ge": -0.83}, "charges_of_unlike_sites_e": {"Hf1": 1.51, "Hf2": 1.43, "Ge1": -0.81, "Ge2": -0.57, "Ge3": -0.6, "Ge4": -0.97, "Ge5": -0.94}, "mean_basin_volumes_Å3": {"Hf": 14.6, "In": 19.3, "Ge": 20.1}}, "ground_state": {"method": "r²SCAN", "program": "our DFT code", "energy_above_hull_meV_per_atom": 30, "magnetic_order": "none"}, "run_times": {"this_property": ["Our DFT code, r²SCAN single point with Bader charges (12 atoms, 400 k-points): 2.1 min on 4 vCPUs (Intel Xeon)."]}}